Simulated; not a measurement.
{"series": "Thermal ALD from RuH2(PF3)4 and Al(CH3)2Cl and then H2", "what_changes": "the film or its face", "about": "These values are gathered from the members' own records, and the series may have further members that aren't given here. A pair of members is compared in the methods that have both. The methods disagree on it if two put it in opposite orders, each by more than any stated margin, and it's otherwise too close to tell if one is within that margin. Signs are counted likewise. A percentage is null where the mean size is within the margin. Agreement between methods doesn't show that they're right.", "quantities": [{"quantity": "the lowest temperature at which the precursor by itself goes on depositing its metal, or a carbide, nitride, oxide or phosphide of it, in K", "methods_and_checks": ["Our own mean-field simulations of thermal ALD on one face of the film, every 25 °C from 50 to 650 °C, with rate constants from plane-wave DFT: rev-vdW-DF2's structures and vibrations, and each functional's single points. Doses are 10 Pa of the precursor for 2 s and 100 Pa of each co-reactant for 10 s. optB88-vdW is close kin to rev-vdW-DF2, and RPBE has no dispersion, which can give a molecule a false barrier to landing. The model has only the film's own surface and buries free carbon only where a quantity says so, so it can miss the decomposition that ends a real window. It assumes that by-products never return, so that an uphill cycle can run, that a dose of Si or B limits itself, and that just one layer of a compound film can react in a cycle, and mixes freely. It also assumes that H and a co-reactant's own species don't crowd the precursor's, though in DFT's layers they do. Many windows rest on that, so a note gives rev-vdW-DF2's value with shared crowding where it differs. Each cycle has its own list of steps, whose choice can change a carbon-bearing precursor's growth hundreds of times, and decide whether there is any. A full layer can jam, since a step's products need their whole size in it, which can give a false lack of growth. Growth can be very sensitive to those sizes: making one residue 7% smaller cut one cycle's a hundredfold, and giving fragments that differ only in H their own sizes, in place of one, moved some onsets by over 200 K, in several functionals alike. Growth counts as the film's where it's near its composition, the precursor doesn't go on depositing with its residues, and no one foreign solid stays favoured, with over one atom a nm² of its foreign elements on the face, through all the doses (in unlimited growth, the precursor's) of the last cycle, or of most of the last ones where they swing. One usually is after some dose, so a real film may be impure. Growth doesn't count as self-limited where a longer dose of the precursor, or of a co-reactant with Al or Zn, was found to raise the deposit steeply, to several layers. All four functionals put every checked deposition from a halide, a carbonyl or RuO4 too far uphill, by about half of its enthalpy's mean size, so a lack of growth, or etching, may be false even where they agree. This model missed our pass mark against published processes (70% of each outcome right, and temperatures within 50 K, better than guessing their median and 75% in order). So did an earlier version, whose cases guided its changes. It ran at its own doses, on flat faces, and is fitted to no case, but wasn't built blind to any. Growth counted, self-limited or not, at any temperature that the paper tried, unless one foreign solid stayed favoured. The figures are rev-vdW-DF2's. Its new cases are too few for a pass. Of 6 processes that grew the metal, it grew it in 3, but all of those are just old cases with one more dose. In 6 that grew an oxide or a nitride, it grew no metal, but nothing else either. For 7 precursors, its temperatures of decomposition were a mean 219 K from the published ones (42% of the absolute temperature; +162 K with its sign), or 120 K (23%; +40 K) if their carbon can become graphite, against 85 K for guessing their median. Many of the published ones are only upper bounds, and one is disputed. On the old cases, which are no test of the changes, it grew the metal in 19 of the 24 that did (RPBE in 4, and rev-vdW-DF2 in 2 if every adsorbate crowds every other), and wrongly in 3 of the 11 that didn't. It was off by 78 K (16%; +58 K) in 18 lowest reported temperatures of growth, against 47 K for guessing, and by 267 K (50%; +255 K) in 8 of decomposition, or 126 K (24%; +37 K) with graphite, against 86 K. Temperatures outside 50 to 650 °C count as those ends, and without graphite 9 of the 15 precursors didn't decompose below 650 °C. Most of the processes that grew the metal burn the ligands of Ru, Rh or Ir, and none confirms the model's growth from a chloride, or of a silicide or an aluminide. The model also missed our pass mark on published processes for Co, Cu, Ni, Pt, W and four nitrides, with no silicide or aluminide among them. They were listed beforehand, but the model was then changed after runs on closely related cycles, and a few weren't calculated. In rev-vdW-DF2 it grew the metal in 13 of 15 that did (7 if every adsorbate crowds every other, and 4 in RPBE), though two of those were only a Cu precursor's own decomposition. The count stayed at 13 until more of nitrogen's steps were added, which made it 14, but that came after these results had been seen, so the gain is no test. It grew the metal in just 2 of 12 more that had been set aside as poorer tests. It grew a conducting nitride in 2 of 10 that did, and only from 450 °C. Of 28 that gave an oxide, another nitride or nothing, it wrongly grew the conductor in 11 (4 with that crowding), and nothing in 14. With O₂ or O₃ as the only co-reactant, all 12 processes of Co, Cu, Ni and W really gave oxides, but it gave the metal in 7. It was off by a mean 122 K (23% of the absolute temperature; +89 K with its sign) in 11 lowest reported temperatures of growth, most of all on the nitrides, against 79 K for guessing their median. In 11 temperatures of decomposition, many only bounds and none on Cu or Ni, it was off by 264 K (51%; +264 K), or 135 K (26%; +84 K) with graphite, against 66 K. Those figures count as 650 °C the 2 that didn't grow below that, and the 7 that didn't decompose (1 with graphite)."], "members": [{"member": "RuAl(100)", "note": "None up to 923 K in RPBE. With shared crowding, 698 K. Any metal from the precursor by itself grows at this compound face's rates, though it would soon cover the face, so such growth may be false. AlF3 leaves as fast as its vapour pressure in the model allows at 425 °C in optB88-vdW. That rate is an upper bound, and the pressure can be several powers of ten off, so any etching, onset or end of growth there is unsure.", "rev-vdW-DF2": 673.0, "r²SCAN+rVV10": 723.0, "optB88-vdW": 798.0}, {"member": "RuAl(110)", "note": "None up to 923 K in RPBE. With shared crowding, 623 K. Any metal from the precursor by itself grows at this compound face's rates, though it would soon cover the face, so such growth may be false.", "rev-vdW-DF2": 398.0, "r²SCAN+rVV10": 448.0, "optB88-vdW": 373.0}], "agreement": {"margin": 25.0, "all methods": {"on_each_member's_sign": {"agree": 2, "disagree": 0}, "on_each_pair's_order": {"agree": 1, "disagree": 0}}, "r²SCAN+rVV10 against rev-vdW-DF2": {"on_each_member's_sign": {"agree": 2, "disagree": 0}, "on_each_pair's_order": {"agree": 1, "disagree": 0}, "mean_difference": 50.0, "mean_absolute_difference_as_percent_of_the_mean_size": 9.3, "mean_absolute_difference_in_changes_between_members_as_percent_of_their_mean_size": 0.0}, "optB88-vdW against rev-vdW-DF2": {"on_each_member's_sign": {"agree": 2, "disagree": 0}, "on_each_pair's_order": {"agree": 1, "disagree": 0}, "mean_difference": 50.0, "mean_absolute_difference_as_percent_of_the_mean_size": 14.0, "mean_absolute_difference_in_changes_between_members_as_percent_of_their_mean_size": 54.5}}}, {"quantity": "the width of the film's window of self-limited growth up to 400 °C, in K (25 for each temperature in it)", "methods_and_checks": ["Our own mean-field simulations of thermal ALD on one face of the film, every 25 °C from 50 to 650 °C, with rate constants from plane-wave DFT: rev-vdW-DF2's structures and vibrations, and each functional's single points. Doses are 10 Pa of the precursor for 2 s and 100 Pa of each co-reactant for 10 s. optB88-vdW is close kin to rev-vdW-DF2, and RPBE has no dispersion, which can give a molecule a false barrier to landing. The model has only the film's own surface and buries free carbon only where a quantity says so, so it can miss the decomposition that ends a real window. It assumes that by-products never return, so that an uphill cycle can run, that a dose of Si or B limits itself, and that just one layer of a compound film can react in a cycle, and mixes freely. It also assumes that H and a co-reactant's own species don't crowd the precursor's, though in DFT's layers they do. Many windows rest on that, so a note gives rev-vdW-DF2's value with shared crowding where it differs. Each cycle has its own list of steps, whose choice can change a carbon-bearing precursor's growth hundreds of times, and decide whether there is any. A full layer can jam, since a step's products need their whole size in it, which can give a false lack of growth. Growth can be very sensitive to those sizes: making one residue 7% smaller cut one cycle's a hundredfold, and giving fragments that differ only in H their own sizes, in place of one, moved some onsets by over 200 K, in several functionals alike. Growth counts as the film's where it's near its composition, the precursor doesn't go on depositing with its residues, and no one foreign solid stays favoured, with over one atom a nm² of its foreign elements on the face, through all the doses (in unlimited growth, the precursor's) of the last cycle, or of most of the last ones where they swing. One usually is after some dose, so a real film may be impure. Growth doesn't count as self-limited where a longer dose of the precursor, or of a co-reactant with Al or Zn, was found to raise the deposit steeply, to several layers. All four functionals put every checked deposition from a halide, a carbonyl or RuO4 too far uphill, by about half of its enthalpy's mean size, so a lack of growth, or etching, may be false even where they agree. This model missed our pass mark against published processes (70% of each outcome right, and temperatures within 50 K, better than guessing their median and 75% in order). So did an earlier version, whose cases guided its changes. It ran at its own doses, on flat faces, and is fitted to no case, but wasn't built blind to any. Growth counted, self-limited or not, at any temperature that the paper tried, unless one foreign solid stayed favoured. The figures are rev-vdW-DF2's. Its new cases are too few for a pass. Of 6 processes that grew the metal, it grew it in 3, but all of those are just old cases with one more dose. In 6 that grew an oxide or a nitride, it grew no metal, but nothing else either. For 7 precursors, its temperatures of decomposition were a mean 219 K from the published ones (42% of the absolute temperature; +162 K with its sign), or 120 K (23%; +40 K) if their carbon can become graphite, against 85 K for guessing their median. Many of the published ones are only upper bounds, and one is disputed. On the old cases, which are no test of the changes, it grew the metal in 19 of the 24 that did (RPBE in 4, and rev-vdW-DF2 in 2 if every adsorbate crowds every other), and wrongly in 3 of the 11 that didn't. It was off by 78 K (16%; +58 K) in 18 lowest reported temperatures of growth, against 47 K for guessing, and by 267 K (50%; +255 K) in 8 of decomposition, or 126 K (24%; +37 K) with graphite, against 86 K. Temperatures outside 50 to 650 °C count as those ends, and without graphite 9 of the 15 precursors didn't decompose below 650 °C. Most of the processes that grew the metal burn the ligands of Ru, Rh or Ir, and none confirms the model's growth from a chloride, or of a silicide or an aluminide. The model also missed our pass mark on published processes for Co, Cu, Ni, Pt, W and four nitrides, with no silicide or aluminide among them. They were listed beforehand, but the model was then changed after runs on closely related cycles, and a few weren't calculated. In rev-vdW-DF2 it grew the metal in 13 of 15 that did (7 if every adsorbate crowds every other, and 4 in RPBE), though two of those were only a Cu precursor's own decomposition. The count stayed at 13 until more of nitrogen's steps were added, which made it 14, but that came after these results had been seen, so the gain is no test. It grew the metal in just 2 of 12 more that had been set aside as poorer tests. It grew a conducting nitride in 2 of 10 that did, and only from 450 °C. Of 28 that gave an oxide, another nitride or nothing, it wrongly grew the conductor in 11 (4 with that crowding), and nothing in 14. With O₂ or O₃ as the only co-reactant, all 12 processes of Co, Cu, Ni and W really gave oxides, but it gave the metal in 7. It was off by a mean 122 K (23% of the absolute temperature; +89 K with its sign) in 11 lowest reported temperatures of growth, most of all on the nitrides, against 79 K for guessing their median. In 11 temperatures of decomposition, many only bounds and none on Cu or Ni, it was off by 264 K (51%; +264 K), or 135 K (26%; +84 K) with graphite, against 66 K. Those figures count as 650 °C the 2 that didn't grow below that, and the 7 that didn't decompose (1 with graphite)."], "members": [{"member": "RuAl(100)", "note": "Any metal from the precursor by itself grows at this compound face's rates, though it would soon cover the face, so such growth may be false. AlF3 leaves as fast as its vapour pressure in the model allows at 425 °C in optB88-vdW. That rate is an upper bound, and the pressure can be several powers of ten off, so any etching, onset or end of growth there is unsure.", "rev-vdW-DF2": 0.0, "r²SCAN+rVV10": 0.0, "optB88-vdW": 0.0, "RPBE": 0.0}, {"member": "RuAl(110)", "note": "Any metal from the precursor by itself grows at this compound face's rates, though it would soon cover the face, so such growth may be false. Growth counts as self-limited at 525 to 650 °C in rev-vdW-DF2; 575 to 600 °C in r²SCAN+rVV10; 650 °C in optB88-vdW, though it's unlimited at a lower temperature. Only thresholds tell the two apart, so it may still rise in step with the dose.", "rev-vdW-DF2": 0.0, "r²SCAN+rVV10": 0.0, "optB88-vdW": 0.0, "RPBE": 0.0}], "agreement": {"margin": 25.0, "all methods but RPBE": {"on_each_member's_sign": {"agree": 0, "disagree": 0, "too_close_to_tell": 2}, "on_each_pair's_order": {"agree": 0, "disagree": 0, "too_close_to_tell": 1}}, "all methods": {"on_each_member's_sign": {"agree": 0, "disagree": 0, "too_close_to_tell": 2}, "on_each_pair's_order": {"agree": 0, "disagree": 0, "too_close_to_tell": 1}}, "r²SCAN+rVV10 against rev-vdW-DF2": {"on_each_member's_sign": {"agree": 0, "disagree": 0, "too_close_to_tell": 2}, "on_each_pair's_order": {"agree": 0, "disagree": 0, "too_close_to_tell": 1}, "mean_difference": 0.0, "mean_absolute_difference_as_percent_of_the_mean_size": null, "mean_absolute_difference_in_changes_between_members_as_percent_of_their_mean_size": null}, "optB88-vdW against rev-vdW-DF2": {"on_each_member's_sign": {"agree": 0, "disagree": 0, "too_close_to_tell": 2}, "on_each_pair's_order": {"agree": 0, "disagree": 0, "too_close_to_tell": 1}, "mean_difference": 0.0, "mean_absolute_difference_as_percent_of_the_mean_size": null, "mean_absolute_difference_in_changes_between_members_as_percent_of_their_mean_size": null}, "RPBE against rev-vdW-DF2": {"on_each_member's_sign": {"agree": 0, "disagree": 0, "too_close_to_tell": 2}, "on_each_pair's_order": {"agree": 0, "disagree": 0, "too_close_to_tell": 1}, "mean_difference": 0.0, "mean_absolute_difference_as_percent_of_the_mean_size": null, "mean_absolute_difference_in_changes_between_members_as_percent_of_their_mean_size": null}}}]}